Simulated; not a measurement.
{"series": "Thermal ALD on NiAl(100) with Al(CH3)3 and then H2", "what_changes": "the metal's precursor", "about": "These values are gathered from the members' own records, and the series may have further members that aren't given here. A pair of members is compared in the methods that have both. The methods disagree on it if two put it in opposite orders, each by more than any stated margin, and it's otherwise too close to tell if one is within that margin. Signs are counted likewise. A percentage is null where the mean size is within the margin. Agreement between methods doesn't show that they're right.", "quantities": [{"quantity": "the lowest temperature at which the film grows, limited or not, in K", "methods_and_checks": ["Our own mean-field simulations of thermal ALD on one face of the film, every 25 °C from 50 to 650 °C, with rate constants from plane-wave DFT: rev-vdW-DF2's structures and vibrations, and each functional's single points. Doses are 10 Pa of the precursor for 2 s and 100 Pa of each co-reactant for 10 s. optB88-vdW is close kin to rev-vdW-DF2, and RPBE has no dispersion, which can give a molecule a false barrier to landing. The model has only the film's own surface and buries free carbon only where a quantity says so, so it can miss the decomposition that ends a real window. It assumes that by-products never return, so that an uphill cycle can run, that a dose of Si or B limits itself, and that just one layer of a compound film can react in a cycle, and mixes freely. It also assumes that H and a co-reactant's own species don't crowd the precursor's, though in DFT's layers they do. Many windows rest on that, so a note gives rev-vdW-DF2's value with shared crowding where it differs. Each cycle has its own list of steps, whose choice can change a carbon-bearing precursor's growth hundreds of times, and decide whether there is any. A full layer can jam, since a step's products need their whole size in it, which can give a false lack of growth. Growth can be very sensitive to those sizes: making one residue 7% smaller cut one cycle's a hundredfold, and giving fragments that differ only in H their own sizes, in place of one, moved some onsets by over 200 K, in several functionals alike. Growth counts as the film's where it's near its composition, the precursor doesn't go on depositing with its residues, and no one foreign solid stays favoured, with over one atom a nm² of its foreign elements on the face, through all the doses (in unlimited growth, the precursor's) of the last cycle, or of most of the last ones where they swing. One usually is after some dose, so a real film may be impure. Growth doesn't count as self-limited where a longer dose of the precursor, or of a co-reactant with Al or Zn, was found to raise the deposit steeply, to several layers. All four functionals put every checked deposition from a halide, a carbonyl or RuO4 too far uphill, by about half of its enthalpy's mean size, so a lack of growth, or etching, may be false even where they agree. This model missed our pass mark against published processes (70% of each outcome right, and temperatures within 50 K, better than guessing their median and 75% in order). So did an earlier version, whose cases guided its changes. It ran at its own doses, on flat faces, and is fitted to no case, but wasn't built blind to any. Growth counted, self-limited or not, at any temperature that the paper tried, unless one foreign solid stayed favoured. The figures are rev-vdW-DF2's. Its new cases are too few for a pass. Of 6 processes that grew the metal, it grew it in 3, but all of those are just old cases with one more dose. In 6 that grew an oxide or a nitride, it grew no metal, but nothing else either. For 7 precursors, its temperatures of decomposition were a mean 219 K from the published ones (42% of the absolute temperature; +162 K with its sign), or 120 K (23%; +40 K) if their carbon can become graphite, against 85 K for guessing their median. Many of the published ones are only upper bounds, and one is disputed. On the old cases, which are no test of the changes, it grew the metal in 19 of the 24 that did (RPBE in 4, and rev-vdW-DF2 in 2 if every adsorbate crowds every other), and wrongly in 3 of the 11 that didn't. It was off by 78 K (16%; +58 K) in 18 lowest reported temperatures of growth, against 47 K for guessing, and by 267 K (50%; +255 K) in 8 of decomposition, or 126 K (24%; +37 K) with graphite, against 86 K. Temperatures outside 50 to 650 °C count as those ends, and without graphite 9 of the 15 precursors didn't decompose below 650 °C. Most of the processes that grew the metal burn the ligands of Ru, Rh or Ir, and none confirms the model's growth from a chloride, or of a silicide or an aluminide. The model also missed our pass mark on published processes for Co, Cu, Ni, Pt, W and four nitrides, with no silicide or aluminide among them. They were listed beforehand, but the model was then changed after runs on closely related cycles, and a few weren't calculated. In rev-vdW-DF2 it grew the metal in 13 of 15 that did (7 if every adsorbate crowds every other, and 4 in RPBE), though two of those were only a Cu precursor's own decomposition. The count stayed at 13 until more of nitrogen's steps were added, which made it 14, but that came after these results had been seen, so the gain is no test. It grew the metal in just 2 of 12 more that had been set aside as poorer tests. It grew a conducting nitride in 2 of 10 that did, and only from 450 °C. Of 28 that gave an oxide, another nitride or nothing, it wrongly grew the conductor in 11 (4 with that crowding), and nothing in 14. With O₂ or O₃ as the only co-reactant, all 12 processes of Co, Cu, Ni and W really gave oxides, but it gave the metal in 7. It was off by a mean 122 K (23% of the absolute temperature; +89 K with its sign) in 11 lowest reported temperatures of growth, most of all on the nitrides, against 79 K for guessing their median. In 11 temperatures of decomposition, many only bounds and none on Cu or Ni, it was off by 264 K (51%; +264 K), or 135 K (26%; +84 K) with graphite, against 66 K. Those figures count as 650 °C the 2 that didn't grow below that, and the 7 that didn't decompose (1 with graphite)."], "members": [{"member": "Ni(CH2CHCH2)2", "note": "None up to 923 K in rev-vdW-DF2, r²SCAN+rVV10, optB88-vdW and RPBE. Any metal from the precursor by itself grows at this compound face's rates, though it would soon cover the face, so such growth may be false. The precursor's carbon has no sink in the model's main runs, so any that stays shuts the face, and limits the growth by assumption. A lack of deposition by the precursor alone, or a window's upper end, is therefore no sign that it's stable. In the other limit, if its carbon can also become graphite with no barrier, which may be too easy, the precursor alone first goes on depositing at 575 °C in rev-vdW-DF2. Only bare C atoms and chains become graphite, so any other fragments can jam the face, and delay that by over 100 K."}, {"member": "Ni(CH2CHCH2)Cp", "note": "None up to 923 K in rev-vdW-DF2, r²SCAN+rVV10, optB88-vdW and RPBE. The cycles already deposit from 573 K in rev-vdW-DF2 (solid C) and 598 K in optB88-vdW (solid C), and only the favouring of that solid keeps this from counting. How much of it would form wasn't calculated. Any metal from the precursor by itself grows at this compound face's rates, though it would soon cover the face, so such growth may be false. As the precursor lands, a ligand already lets go of much of its hold on the metal, so its binding includes that, and its first barriers aren't those of the whole molecule. Whether a search finds such a form is partly chance, and can make similar precursors' binding differ by over 2 eV. The precursor's carbon has no sink in the model's main runs, so any that stays shuts the face, and limits the growth by assumption. A lack of deposition by the precursor alone, or a window's upper end, is therefore no sign that it's stable. In the other limit, if its carbon can also become graphite with no barrier, which may be too easy, the precursor alone first goes on depositing at 450 °C in rev-vdW-DF2. Only bare C atoms and chains become graphite, so any other fragments can jam the face, and delay that by over 100 K. At 300 °C in optB88-vdW, where no growth is given, Ni starts to deposit within 200 more cycles, though perhaps not as the pure film. A functional was run so long at one temperature at most, so growth may start late at others too. In rev-vdW-DF2 at 350 to 375 °C a dose converts or removes nearly all of the main solid in the one layer within reach, so with a deeper reach it might go on. Near or below the simulated amounts of C*, DFT's layers rebuild the face or react, so their saturation is unsure, and a real face may go on reacting."}, {"member": "Ni(CO)4", "note": "None up to 923 K in rev-vdW-DF2, r²SCAN+rVV10, optB88-vdW and RPBE. The cycles already deposit from 723 K in rev-vdW-DF2 (solid C), and only the favouring of that solid keeps this from counting. How much of it would form wasn't calculated. Any metal from the precursor by itself grows at this compound face's rates, though it would soon cover the face, so such growth may be false. The precursor's carbon has no sink in the model's main runs, so any that stays shuts the face, and limits the growth by assumption. A lack of deposition by the precursor alone, or a window's upper end, is therefore no sign that it's stable. In the other limit, if its carbon can also become graphite with no barrier, which may be too easy, the precursor alone first goes on depositing at 125 °C in rev-vdW-DF2. Only bare C atoms and chains become graphite, so any other fragments can jam the face, and delay that by over 100 K. At 250 to 275 °C in r²SCAN+rVV10; 375 °C in optB88-vdW the cycles don't settle, but swing, and their mean is given. Such swings need the model's uniform layer, and may not be real. Near or below the simulated amounts of O*, DFT's layers rebuild the face or react, so their saturation is unsure, and a real face may go on reacting."}, {"member": "Ni(EtCp)2", "note": "None up to 923 K in rev-vdW-DF2, r²SCAN+rVV10, optB88-vdW and RPBE. The precursor's carbon has no sink in the model's main runs, so any that stays shuts the face, and limits the growth by assumption. A lack of deposition by the precursor alone, or a window's upper end, is therefore no sign that it's stable. In the other limit, if its carbon can also become graphite with no barrier, which may be too easy, the precursor alone first goes on depositing at 400 °C in rev-vdW-DF2. Only bare C atoms and chains become graphite, so any other fragments can jam the face, and delay that by over 100 K."}, {"member": "Ni(Me-amd)2", "note": "None up to 923 K in rev-vdW-DF2, r²SCAN+rVV10, optB88-vdW and RPBE. How much of it would form wasn't calculated. Any metal from the precursor by itself grows at this compound face's rates, though it would soon cover the face, so such growth may be false. As the precursor lands, a ligand already lets go of much of its hold on the metal, so its binding includes that, and its first barriers aren't those of the whole molecule. Whether a search finds such a form is partly chance, and can make similar precursors' binding differ by over 2 eV. The precursor's carbon has no sink in the model's main runs, so any that stays shuts the face, and limits the growth by assumption. A lack of deposition by the precursor alone, or a window's upper end, is therefore no sign that it's stable. In the other limit, if its carbon can also become graphite with no barrier, which may be too easy, the precursor alone first goes on depositing at 50 °C in rev-vdW-DF2. Only bare C atoms and chains become graphite, so any other fragments can jam the face, and delay that by over 100 K. Growth counts as self-limited at 275 to 300 °C in r²SCAN+rVV10, though it's unlimited at a lower temperature. Only thresholds tell the two apart, so it may still rise in step with the dose. In rev-vdW-DF2 at 375 °C a dose converts or removes nearly all of the main solid in the one layer within reach, so with a deeper reach it might go on."}, {"member": "Ni(acac)2", "note": "None up to 923 K in rev-vdW-DF2, r²SCAN+rVV10, optB88-vdW and RPBE. As the precursor lands, a ligand already lets go of much of its hold on the metal, so its binding includes that, and its first barriers aren't those of the whole molecule. Whether a search finds such a form is partly chance, and can make similar precursors' binding differ by over 2 eV. The precursor's carbon has no sink in the model's main runs, so any that stays shuts the face, and limits the growth by assumption. A lack of deposition by the precursor alone, or a window's upper end, is therefore no sign that it's stable. In the other limit, if its carbon can also become graphite with no barrier, which may be too easy, the precursor alone still stops up to 650 °C in rev-vdW-DF2. Other residues, or fragments that don't reach bare C, can still shut the face, so that is no sign of stability either. At 100 and 375 °C in rev-vdW-DF2; 100 and 375 °C in optB88-vdW the cycles don't settle, but swing, and their mean is given. Such swings need the model's uniform layer, and may not be real. Near or below the simulated amounts of O*, DFT's layers rebuild the face or react, so their saturation is unsure, and a real face may go on reacting."}, {"member": "Ni(dmap)2", "note": "None up to 923 K in r²SCAN+rVV10 and RPBE. With shared crowding, none. The cycles already deposit from 423 K in r²SCAN+rVV10 (solid C), 498 K in optB88-vdW (solid C) and 498 K in RPBE (solid C), and only the favouring of that solid keeps this from counting. How much of it would form wasn't calculated. Any metal from the precursor by itself grows at this compound face's rates, though it would soon cover the face, so such growth may be false. As the precursor lands, a ligand already lets go of much of its hold on the metal, so its binding includes that, and its first barriers aren't those of the whole molecule. Whether a search finds such a form is partly chance, and can make similar precursors' binding differ by over 2 eV. The precursor's carbon has no sink in the model's main runs, so any that stays shuts the face, and limits the growth by assumption. A lack of deposition by the precursor alone, or a window's upper end, is therefore no sign that it's stable. In the other limit, if its carbon can also become graphite with no barrier, which may be too easy, the precursor alone first goes on depositing at 50 °C in rev-vdW-DF2. Only bare C atoms and chains become graphite, so any other fragments can jam the face, and delay that by over 100 K. At 200 °C in r²SCAN+rVV10 the cycles don't settle, but swing, and their mean is given. Such swings need the model's uniform layer, and may not be real. Near or below the simulated amounts of O*, DFT's layers rebuild the face or react, so their saturation is unsure, and a real face may go on reacting.", "rev-vdW-DF2": 873.0, "optB88-vdW": 923.0}, {"member": "Ni(iPr-amd)2", "note": "None up to 923 K in rev-vdW-DF2, r²SCAN+rVV10, optB88-vdW and RPBE. The precursor's carbon has no sink in the model's main runs, so any that stays shuts the face, and limits the growth by assumption. A lack of deposition by the precursor alone, or a window's upper end, is therefore no sign that it's stable. In the other limit, if its carbon can also become graphite with no barrier, which may be too easy, the precursor alone still stops up to 650 °C in rev-vdW-DF2. Other residues, or fragments that don't reach bare C, can still shut the face, so that is no sign of stability either."}, {"member": "Ni(iPr-dad)2", "note": "None up to 923 K in rev-vdW-DF2, r²SCAN+rVV10, optB88-vdW and RPBE. The precursor's carbon has no sink in the model's main runs, so any that stays shuts the face, and limits the growth by assumption. A lack of deposition by the precursor alone, or a window's upper end, is therefore no sign that it's stable. In the other limit, if its carbon can also become graphite with no barrier, which may be too easy, the precursor alone still stops up to 650 °C in rev-vdW-DF2. Other residues, or fragments that don't reach bare C, can still shut the face, so that is no sign of stability either."}, {"member": "Ni(tmeda)Cl2", "note": "None up to 923 K in rev-vdW-DF2, r²SCAN+rVV10, optB88-vdW and RPBE. The cycles already deposit from 573 K in rev-vdW-DF2 (solid C), 548 K in optB88-vdW (solid C) and 498 K in RPBE (solid C), and only the favouring of that solid keeps this from counting. How much of it would form wasn't calculated. Any metal from the precursor by itself grows at this compound face's rates, though it would soon cover the face, so such growth may be false. As the precursor lands, a ligand already lets go of much of its hold on the metal, so its binding includes that, and its first barriers aren't those of the whole molecule. Whether a search finds such a form is partly chance, and can make similar precursors' binding differ by over 2 eV. The precursor's carbon has no sink in the model's main runs, so any that stays shuts the face, and limits the growth by assumption. A lack of deposition by the precursor alone, or a window's upper end, is therefore no sign that it's stable. In the other limit, if its carbon can also become graphite with no barrier, which may be too easy, the precursor alone first goes on depositing at 350 °C in rev-vdW-DF2. Only bare C atoms and chains become graphite, so any other fragments can jam the face, and delay that by over 100 K. Each functional takes free Ni(tmeda)Cl2 at its own lowest spin, with 0 unpaired electrons in rev-vdW-DF2, but 2 in r²SCAN+rVV10 and 2 in RPBE. On the face they all began from rev-vdW-DF2's spin, so one that favours another may bind it too weakly, by up to several tenths of an eV. At 400 °C in rev-vdW-DF2 the cycles don't settle, but swing, and their mean is given. Such swings need the model's uniform layer, and may not be real. In rev-vdW-DF2 at 400 °C a dose converts or removes nearly all of the main solid in the one layer within reach, so with a deeper reach it might go on. Near or below the simulated amounts of C*, DFT's layers rebuild the face or react, so their saturation is unsure, and a real face may go on reacting."}, {"member": "NiCl2", "note": "None up to 923 K in RPBE. With shared crowding, 648 K. The cycles already deposit from 448 K in r²SCAN+rVV10 (solid C) and 523 K in RPBE (solid C), and only the favouring of that solid keeps this from counting. How much of it would form wasn't calculated. At 300 °C rev-vdW-DF2 favours solid NiCl2 after NiCl2, by 0.06 eV an atom; and C after Al(CH3)3, by 1.59 eV an atom; and C after H2, by 0.76 eV an atom. The model keeps such atoms on top, for another dose to remove, so a real film may be less pure, or that solid. For this halide the functionals may err downhill. rev-vdW-DF2's enthalpy of NiCl2(g) → Ni(s) + Cl2(g) at 25 °C is 0.29 eV, 63% under CCSD(T)'s 0.78 (which uses the metal's measured sublimation), and optB88-vdW's is near it. So their growth, above all by the precursor alone, may be false or begin too cold. Any metal from the precursor by itself grows at this compound face's rates, though it would soon cover the face, so such growth may be false. In rev-vdW-DF2 NiCl2's dose is over 10,000 times its vapour pressure at 50 to 275 °C, so it would probably just condense there. The model doesn't let it, so any growth there may be false. In rev-vdW-DF2 at 275 to 400 °C a dose converts or removes nearly all of the main solid in the one layer within reach, so with a deeper reach it might go on. Near or below the simulated amounts of C*, DFT's layers rebuild the face or react, so their saturation is unsure, and a real face may go on reacting.", "rev-vdW-DF2": 573.0, "r²SCAN+rVV10": 548.0, "optB88-vdW": 573.0}, {"member": "NiCp(NO)", "note": "None up to 923 K in rev-vdW-DF2, r²SCAN+rVV10, optB88-vdW and RPBE. Any metal from the precursor by itself grows at this compound face's rates, though it would soon cover the face, so such growth may be false. As the precursor lands, a ligand already lets go of much of its hold on the metal, so its binding includes that, and its first barriers aren't those of the whole molecule. Whether a search finds such a form is partly chance, and can make similar precursors' binding differ by over 2 eV. The precursor's carbon has no sink in the model's main runs, so any that stays shuts the face, and limits the growth by assumption. A lack of deposition by the precursor alone, or a window's upper end, is therefore no sign that it's stable. In the other limit, if its carbon can also become graphite with no barrier, which may be too easy, the precursor alone still stops up to 650 °C in rev-vdW-DF2. Other residues, or fragments that don't reach bare C, can still shut the face, so that is no sign of stability either. Near or below the simulated amounts of O*, DFT's layers rebuild the face or react, so their saturation is unsure, and a real face may go on reacting."}], "agreement": {"margin": 25.0, "all methods": {"on_each_member's_sign": {"agree": 2, "disagree": 0}, "on_each_pair's_order": {"agree": 1, "disagree": 0}}, "optB88-vdW against rev-vdW-DF2": {"on_each_member's_sign": {"agree": 2, "disagree": 0}, "on_each_pair's_order": {"agree": 1, "disagree": 0}, "mean_difference": 25.0, "mean_absolute_difference_as_percent_of_the_mean_size": 3.5, "mean_absolute_difference_in_changes_between_members_as_percent_of_their_mean_size": 16.7}}}, {"quantity": "the lowest temperature at which the precursor by itself goes on depositing its metal, or a carbide, nitride, oxide or phosphide of it, in K", "methods_and_checks": ["Our own mean-field simulations of thermal ALD on one face of the film, every 25 °C from 50 to 650 °C, with rate constants from plane-wave DFT: rev-vdW-DF2's structures and vibrations, and each functional's single points. Doses are 10 Pa of the precursor for 2 s and 100 Pa of each co-reactant for 10 s. optB88-vdW is close kin to rev-vdW-DF2, and RPBE has no dispersion, which can give a molecule a false barrier to landing. The model has only the film's own surface and buries free carbon only where a quantity says so, so it can miss the decomposition that ends a real window. It assumes that by-products never return, so that an uphill cycle can run, that a dose of Si or B limits itself, and that just one layer of a compound film can react in a cycle, and mixes freely. It also assumes that H and a co-reactant's own species don't crowd the precursor's, though in DFT's layers they do. Many windows rest on that, so a note gives rev-vdW-DF2's value with shared crowding where it differs. Each cycle has its own list of steps, whose choice can change a carbon-bearing precursor's growth hundreds of times, and decide whether there is any. A full layer can jam, since a step's products need their whole size in it, which can give a false lack of growth. Growth can be very sensitive to those sizes: making one residue 7% smaller cut one cycle's a hundredfold, and giving fragments that differ only in H their own sizes, in place of one, moved some onsets by over 200 K, in several functionals alike. Growth counts as the film's where it's near its composition, the precursor doesn't go on depositing with its residues, and no one foreign solid stays favoured, with over one atom a nm² of its foreign elements on the face, through all the doses (in unlimited growth, the precursor's) of the last cycle, or of most of the last ones where they swing. One usually is after some dose, so a real film may be impure. Growth doesn't count as self-limited where a longer dose of the precursor, or of a co-reactant with Al or Zn, was found to raise the deposit steeply, to several layers. All four functionals put every checked deposition from a halide, a carbonyl or RuO4 too far uphill, by about half of its enthalpy's mean size, so a lack of growth, or etching, may be false even where they agree. This model missed our pass mark against published processes (70% of each outcome right, and temperatures within 50 K, better than guessing their median and 75% in order). So did an earlier version, whose cases guided its changes. It ran at its own doses, on flat faces, and is fitted to no case, but wasn't built blind to any. Growth counted, self-limited or not, at any temperature that the paper tried, unless one foreign solid stayed favoured. The figures are rev-vdW-DF2's. Its new cases are too few for a pass. Of 6 processes that grew the metal, it grew it in 3, but all of those are just old cases with one more dose. In 6 that grew an oxide or a nitride, it grew no metal, but nothing else either. For 7 precursors, its temperatures of decomposition were a mean 219 K from the published ones (42% of the absolute temperature; +162 K with its sign), or 120 K (23%; +40 K) if their carbon can become graphite, against 85 K for guessing their median. Many of the published ones are only upper bounds, and one is disputed. On the old cases, which are no test of the changes, it grew the metal in 19 of the 24 that did (RPBE in 4, and rev-vdW-DF2 in 2 if every adsorbate crowds every other), and wrongly in 3 of the 11 that didn't. It was off by 78 K (16%; +58 K) in 18 lowest reported temperatures of growth, against 47 K for guessing, and by 267 K (50%; +255 K) in 8 of decomposition, or 126 K (24%; +37 K) with graphite, against 86 K. Temperatures outside 50 to 650 °C count as those ends, and without graphite 9 of the 15 precursors didn't decompose below 650 °C. Most of the processes that grew the metal burn the ligands of Ru, Rh or Ir, and none confirms the model's growth from a chloride, or of a silicide or an aluminide. The model also missed our pass mark on published processes for Co, Cu, Ni, Pt, W and four nitrides, with no silicide or aluminide among them. They were listed beforehand, but the model was then changed after runs on closely related cycles, and a few weren't calculated. In rev-vdW-DF2 it grew the metal in 13 of 15 that did (7 if every adsorbate crowds every other, and 4 in RPBE), though two of those were only a Cu precursor's own decomposition. The count stayed at 13 until more of nitrogen's steps were added, which made it 14, but that came after these results had been seen, so the gain is no test. It grew the metal in just 2 of 12 more that had been set aside as poorer tests. It grew a conducting nitride in 2 of 10 that did, and only from 450 °C. Of 28 that gave an oxide, another nitride or nothing, it wrongly grew the conductor in 11 (4 with that crowding), and nothing in 14. With O₂ or O₃ as the only co-reactant, all 12 processes of Co, Cu, Ni and W really gave oxides, but it gave the metal in 7. It was off by a mean 122 K (23% of the absolute temperature; +89 K with its sign) in 11 lowest reported temperatures of growth, most of all on the nitrides, against 79 K for guessing their median. In 11 temperatures of decomposition, many only bounds and none on Cu or Ni, it was off by 264 K (51%; +264 K), or 135 K (26%; +84 K) with graphite, against 66 K. Those figures count as 650 °C the 2 that didn't grow below that, and the 7 that didn't decompose (1 with graphite)."], "members": [{"member": "Ni(CH2CHCH2)2", "note": "With shared crowding, 823 K. Any metal from the precursor by itself grows at this compound face's rates, though it would soon cover the face, so such growth may be false. The precursor's carbon has no sink in the model's main runs, so any that stays shuts the face, and limits the growth by assumption. A lack of deposition by the precursor alone, or a window's upper end, is therefore no sign that it's stable. In the other limit, if its carbon can also become graphite with no barrier, which may be too easy, the precursor alone first goes on depositing at 575 °C in rev-vdW-DF2. Only bare C atoms and chains become graphite, so any other fragments can jam the face, and delay that by over 100 K.", "rev-vdW-DF2": 848.0, "r²SCAN+rVV10": 923.0, "optB88-vdW": 848.0, "RPBE": 873.0}, {"member": "Ni(CH2CHCH2)Cp", "note": "Any metal from the precursor by itself grows at this compound face's rates, though it would soon cover the face, so such growth may be false. As the precursor lands, a ligand already lets go of much of its hold on the metal, so its binding includes that, and its first barriers aren't those of the whole molecule. Whether a search finds such a form is partly chance, and can make similar precursors' binding differ by over 2 eV. The precursor's carbon has no sink in the model's main runs, so any that stays shuts the face, and limits the growth by assumption. A lack of deposition by the precursor alone, or a window's upper end, is therefore no sign that it's stable. In the other limit, if its carbon can also become graphite with no barrier, which may be too easy, the precursor alone first goes on depositing at 450 °C in rev-vdW-DF2. Only bare C atoms and chains become graphite, so any other fragments can jam the face, and delay that by over 100 K. Near or below the simulated amounts of C*, DFT's layers rebuild the face or react, so their saturation is unsure, and a real face may go on reacting.", "rev-vdW-DF2": 773.0, "r²SCAN+rVV10": 848.0, "optB88-vdW": 798.0, "RPBE": 823.0}, {"member": "Ni(CO)4", "note": "With shared crowding, 398 K. Any metal from the precursor by itself grows at this compound face's rates, though it would soon cover the face, so such growth may be false. The precursor's carbon has no sink in the model's main runs, so any that stays shuts the face, and limits the growth by assumption. A lack of deposition by the precursor alone, or a window's upper end, is therefore no sign that it's stable. In the other limit, if its carbon can also become graphite with no barrier, which may be too easy, the precursor alone first goes on depositing at 125 °C in rev-vdW-DF2. Only bare C atoms and chains become graphite, so any other fragments can jam the face, and delay that by over 100 K. Near or below the simulated amounts of O*, DFT's layers rebuild the face or react, so their saturation is unsure, and a real face may go on reacting.", "r²SCAN+rVV10": 423.0, "RPBE": 523.0}, {"member": "Ni(EtCp)2", "note": "No temperature can be given in rev-vdW-DF2, r²SCAN+rVV10, optB88-vdW and RPBE. With shared crowding, 873 K. The precursor's carbon has no sink in the model's main runs, so any that stays shuts the face, and limits the growth by assumption. A lack of deposition by the precursor alone, or a window's upper end, is therefore no sign that it's stable. In the other limit, if its carbon can also become graphite with no barrier, which may be too easy, the precursor alone first goes on depositing at 400 °C in rev-vdW-DF2. Only bare C atoms and chains become graphite, so any other fragments can jam the face, and delay that by over 100 K."}, {"member": "Ni(Me-amd)2", "note": "Perhaps lower in rev-vdW-DF2. With shared crowding, 448 K. Any metal from the precursor by itself grows at this compound face's rates, though it would soon cover the face, so such growth may be false. As the precursor lands, a ligand already lets go of much of its hold on the metal, so its binding includes that, and its first barriers aren't those of the whole molecule. Whether a search finds such a form is partly chance, and can make similar precursors' binding differ by over 2 eV. The precursor's carbon has no sink in the model's main runs, so any that stays shuts the face, and limits the growth by assumption. A lack of deposition by the precursor alone, or a window's upper end, is therefore no sign that it's stable. In the other limit, if its carbon can also become graphite with no barrier, which may be too easy, the precursor alone first goes on depositing at 50 °C in rev-vdW-DF2. Only bare C atoms and chains become graphite, so any other fragments can jam the face, and delay that by over 100 K.", "optB88-vdW": 348.0, "RPBE": 348.0}, {"member": "Ni(acac)2", "note": "No temperature can be given in rev-vdW-DF2, r²SCAN+rVV10, optB88-vdW and RPBE. As the precursor lands, a ligand already lets go of much of its hold on the metal, so its binding includes that, and its first barriers aren't those of the whole molecule. Whether a search finds such a form is partly chance, and can make similar precursors' binding differ by over 2 eV. The precursor's carbon has no sink in the model's main runs, so any that stays shuts the face, and limits the growth by assumption. A lack of deposition by the precursor alone, or a window's upper end, is therefore no sign that it's stable. In the other limit, if its carbon can also become graphite with no barrier, which may be too easy, the precursor alone still stops up to 650 °C in rev-vdW-DF2. Other residues, or fragments that don't reach bare C, can still shut the face, so that is no sign of stability either. Near or below the simulated amounts of O*, DFT's layers rebuild the face or react, so their saturation is unsure, and a real face may go on reacting."}, {"member": "Ni(dmap)2", "note": "Perhaps lower in rev-vdW-DF2, r²SCAN+rVV10 and optB88-vdW. Any metal from the precursor by itself grows at this compound face's rates, though it would soon cover the face, so such growth may be false. As the precursor lands, a ligand already lets go of much of its hold on the metal, so its binding includes that, and its first barriers aren't those of the whole molecule. Whether a search finds such a form is partly chance, and can make similar precursors' binding differ by over 2 eV. The precursor's carbon has no sink in the model's main runs, so any that stays shuts the face, and limits the growth by assumption. A lack of deposition by the precursor alone, or a window's upper end, is therefore no sign that it's stable. In the other limit, if its carbon can also become graphite with no barrier, which may be too easy, the precursor alone first goes on depositing at 50 °C in rev-vdW-DF2. Only bare C atoms and chains become graphite, so any other fragments can jam the face, and delay that by over 100 K. Near or below the simulated amounts of O*, DFT's layers rebuild the face or react, so their saturation is unsure, and a real face may go on reacting.", "RPBE": 398.0}, {"member": "Ni(iPr-amd)2", "note": "No temperature can be given in rev-vdW-DF2, r²SCAN+rVV10, optB88-vdW and RPBE. The precursor's carbon has no sink in the model's main runs, so any that stays shuts the face, and limits the growth by assumption. A lack of deposition by the precursor alone, or a window's upper end, is therefore no sign that it's stable. In the other limit, if its carbon can also become graphite with no barrier, which may be too easy, the precursor alone still stops up to 650 °C in rev-vdW-DF2. Other residues, or fragments that don't reach bare C, can still shut the face, so that is no sign of stability either."}, {"member": "Ni(iPr-dad)2", "note": "No temperature can be given in rev-vdW-DF2, r²SCAN+rVV10, optB88-vdW and RPBE. The precursor's carbon has no sink in the model's main runs, so any that stays shuts the face, and limits the growth by assumption. A lack of deposition by the precursor alone, or a window's upper end, is therefore no sign that it's stable. In the other limit, if its carbon can also become graphite with no barrier, which may be too easy, the precursor alone still stops up to 650 °C in rev-vdW-DF2. Other residues, or fragments that don't reach bare C, can still shut the face, so that is no sign of stability either."}, {"member": "Ni(tmeda)Cl2", "note": "With shared crowding, 648 K. Any metal from the precursor by itself grows at this compound face's rates, though it would soon cover the face, so such growth may be false. As the precursor lands, a ligand already lets go of much of its hold on the metal, so its binding includes that, and its first barriers aren't those of the whole molecule. Whether a search finds such a form is partly chance, and can make similar precursors' binding differ by over 2 eV. The precursor's carbon has no sink in the model's main runs, so any that stays shuts the face, and limits the growth by assumption. A lack of deposition by the precursor alone, or a window's upper end, is therefore no sign that it's stable. In the other limit, if its carbon can also become graphite with no barrier, which may be too easy, the precursor alone first goes on depositing at 350 °C in rev-vdW-DF2. Only bare C atoms and chains become graphite, so any other fragments can jam the face, and delay that by over 100 K. Each functional takes free Ni(tmeda)Cl2 at its own lowest spin, with 0 unpaired electrons in rev-vdW-DF2, but 2 in r²SCAN+rVV10 and 2 in RPBE. On the face they all began from rev-vdW-DF2's spin, so one that favours another may bind it too weakly, by up to several tenths of an eV. Near or below the simulated amounts of C*, DFT's layers rebuild the face or react, so their saturation is unsure, and a real face may go on reacting.", "rev-vdW-DF2": 773.0, "r²SCAN+rVV10": 848.0, "optB88-vdW": 773.0, "RPBE": 848.0}, {"member": "NiCl2", "note": "For this halide the functionals may err downhill. rev-vdW-DF2's enthalpy of NiCl2(g) → Ni(s) + Cl2(g) at 25 °C is 0.29 eV, 63% under CCSD(T)'s 0.78 (which uses the metal's measured sublimation), and optB88-vdW's is near it. So their growth, above all by the precursor alone, may be false or begin too cold. Any metal from the precursor by itself grows at this compound face's rates, though it would soon cover the face, so such growth may be false. In rev-vdW-DF2 NiCl2's dose is over 10,000 times its vapour pressure at 50 to 275 °C, so it would probably just condense there. The model doesn't let it, so any growth there may be false.", "rev-vdW-DF2": 523.0, "r²SCAN+rVV10": 923.0, "optB88-vdW": 573.0, "RPBE": 898.0}, {"member": "NiCp(NO)", "note": "No temperature can be given in r²SCAN+rVV10 and optB88-vdW. With shared crowding, none. Any metal from the precursor by itself grows at this compound face's rates, though it would soon cover the face, so such growth may be false. As the precursor lands, a ligand already lets go of much of its hold on the metal, so its binding includes that, and its first barriers aren't those of the whole molecule. Whether a search finds such a form is partly chance, and can make similar precursors' binding differ by over 2 eV. The precursor's carbon has no sink in the model's main runs, so any that stays shuts the face, and limits the growth by assumption. A lack of deposition by the precursor alone, or a window's upper end, is therefore no sign that it's stable. In the other limit, if its carbon can also become graphite with no barrier, which may be too easy, the precursor alone still stops up to 650 °C in rev-vdW-DF2. Other residues, or fragments that don't reach bare C, can still shut the face, so that is no sign of stability either. Near or below the simulated amounts of O*, DFT's layers rebuild the face or react, so their saturation is unsure, and a real face may go on reacting.", "rev-vdW-DF2": 898.0, "RPBE": 923.0}]}, {"quantity": "the lowest temperature at which one dose of the precursor by itself leaves a C atom a nm² in broken ligands, in K", "methods_and_checks": ["Our own mean-field simulations of thermal ALD on one face of the film, every 25 °C from 50 to 650 °C, with rate constants from plane-wave DFT: rev-vdW-DF2's structures and vibrations, and each functional's single points. Doses are 10 Pa of the precursor for 2 s and 100 Pa of each co-reactant for 10 s. optB88-vdW is close kin to rev-vdW-DF2, and RPBE has no dispersion, which can give a molecule a false barrier to landing. The model has only the film's own surface and buries free carbon only where a quantity says so, so it can miss the decomposition that ends a real window. It assumes that by-products never return, so that an uphill cycle can run, that a dose of Si or B limits itself, and that just one layer of a compound film can react in a cycle, and mixes freely. It also assumes that H and a co-reactant's own species don't crowd the precursor's, though in DFT's layers they do. Many windows rest on that, so a note gives rev-vdW-DF2's value with shared crowding where it differs. Each cycle has its own list of steps, whose choice can change a carbon-bearing precursor's growth hundreds of times, and decide whether there is any. A full layer can jam, since a step's products need their whole size in it, which can give a false lack of growth. Growth can be very sensitive to those sizes: making one residue 7% smaller cut one cycle's a hundredfold, and giving fragments that differ only in H their own sizes, in place of one, moved some onsets by over 200 K, in several functionals alike. Growth counts as the film's where it's near its composition, the precursor doesn't go on depositing with its residues, and no one foreign solid stays favoured, with over one atom a nm² of its foreign elements on the face, through all the doses (in unlimited growth, the precursor's) of the last cycle, or of most of the last ones where they swing. One usually is after some dose, so a real film may be impure. Growth doesn't count as self-limited where a longer dose of the precursor, or of a co-reactant with Al or Zn, was found to raise the deposit steeply, to several layers. All four functionals put every checked deposition from a halide, a carbonyl or RuO4 too far uphill, by about half of its enthalpy's mean size, so a lack of growth, or etching, may be false even where they agree. This model missed our pass mark against published processes (70% of each outcome right, and temperatures within 50 K, better than guessing their median and 75% in order). So did an earlier version, whose cases guided its changes. It ran at its own doses, on flat faces, and is fitted to no case, but wasn't built blind to any. Growth counted, self-limited or not, at any temperature that the paper tried, unless one foreign solid stayed favoured. The figures are rev-vdW-DF2's. Its new cases are too few for a pass. Of 6 processes that grew the metal, it grew it in 3, but all of those are just old cases with one more dose. In 6 that grew an oxide or a nitride, it grew no metal, but nothing else either. For 7 precursors, its temperatures of decomposition were a mean 219 K from the published ones (42% of the absolute temperature; +162 K with its sign), or 120 K (23%; +40 K) if their carbon can become graphite, against 85 K for guessing their median. Many of the published ones are only upper bounds, and one is disputed. On the old cases, which are no test of the changes, it grew the metal in 19 of the 24 that did (RPBE in 4, and rev-vdW-DF2 in 2 if every adsorbate crowds every other), and wrongly in 3 of the 11 that didn't. It was off by 78 K (16%; +58 K) in 18 lowest reported temperatures of growth, against 47 K for guessing, and by 267 K (50%; +255 K) in 8 of decomposition, or 126 K (24%; +37 K) with graphite, against 86 K. Temperatures outside 50 to 650 °C count as those ends, and without graphite 9 of the 15 precursors didn't decompose below 650 °C. Most of the processes that grew the metal burn the ligands of Ru, Rh or Ir, and none confirms the model's growth from a chloride, or of a silicide or an aluminide. The model also missed our pass mark on published processes for Co, Cu, Ni, Pt, W and four nitrides, with no silicide or aluminide among them. They were listed beforehand, but the model was then changed after runs on closely related cycles, and a few weren't calculated. In rev-vdW-DF2 it grew the metal in 13 of 15 that did (7 if every adsorbate crowds every other, and 4 in RPBE), though two of those were only a Cu precursor's own decomposition. The count stayed at 13 until more of nitrogen's steps were added, which made it 14, but that came after these results had been seen, so the gain is no test. It grew the metal in just 2 of 12 more that had been set aside as poorer tests. It grew a conducting nitride in 2 of 10 that did, and only from 450 °C. Of 28 that gave an oxide, another nitride or nothing, it wrongly grew the conductor in 11 (4 with that crowding), and nothing in 14. With O₂ or O₃ as the only co-reactant, all 12 processes of Co, Cu, Ni and W really gave oxides, but it gave the metal in 7. It was off by a mean 122 K (23% of the absolute temperature; +89 K with its sign) in 11 lowest reported temperatures of growth, most of all on the nitrides, against 79 K for guessing their median. In 11 temperatures of decomposition, many only bounds and none on Cu or Ni, it was off by 264 K (51%; +264 K), or 135 K (26%; +84 K) with graphite, against 66 K. Those figures count as 650 °C the 2 that didn't grow below that, and the 7 that didn't decompose (1 with graphite)."], "members": [{"member": "Ni(CH2CHCH2)2", "note": "Perhaps lower in rev-vdW-DF2, r²SCAN+rVV10, optB88-vdW and RPBE. Any metal from the precursor by itself grows at this compound face's rates, though it would soon cover the face, so such growth may be false. The precursor's carbon has no sink in the model's main runs, so any that stays shuts the face, and limits the growth by assumption. A lack of deposition by the precursor alone, or a window's upper end, is therefore no sign that it's stable. In the other limit, if its carbon can also become graphite with no barrier, which may be too easy, the precursor alone first goes on depositing at 575 °C in rev-vdW-DF2. Only bare C atoms and chains become graphite, so any other fragments can jam the face, and delay that by over 100 K."}, {"member": "Ni(CH2CHCH2)Cp", "note": "Perhaps lower in rev-vdW-DF2, r²SCAN+rVV10, optB88-vdW and RPBE. With shared crowding, 423 K. Any metal from the precursor by itself grows at this compound face's rates, though it would soon cover the face, so such growth may be false. As the precursor lands, a ligand already lets go of much of its hold on the metal, so its binding includes that, and its first barriers aren't those of the whole molecule. Whether a search finds such a form is partly chance, and can make similar precursors' binding differ by over 2 eV. The precursor's carbon has no sink in the model's main runs, so any that stays shuts the face, and limits the growth by assumption. A lack of deposition by the precursor alone, or a window's upper end, is therefore no sign that it's stable. In the other limit, if its carbon can also become graphite with no barrier, which may be too easy, the precursor alone first goes on depositing at 450 °C in rev-vdW-DF2. Only bare C atoms and chains become graphite, so any other fragments can jam the face, and delay that by over 100 K. Near or below the simulated amounts of C*, DFT's layers rebuild the face or react, so their saturation is unsure, and a real face may go on reacting."}, {"member": "Ni(CO)4", "note": "Perhaps lower in rev-vdW-DF2, optB88-vdW and RPBE. Any metal from the precursor by itself grows at this compound face's rates, though it would soon cover the face, so such growth may be false. The precursor's carbon has no sink in the model's main runs, so any that stays shuts the face, and limits the growth by assumption. A lack of deposition by the precursor alone, or a window's upper end, is therefore no sign that it's stable. In the other limit, if its carbon can also become graphite with no barrier, which may be too easy, the precursor alone first goes on depositing at 125 °C in rev-vdW-DF2. Only bare C atoms and chains become graphite, so any other fragments can jam the face, and delay that by over 100 K. Near or below the simulated amounts of O*, DFT's layers rebuild the face or react, so their saturation is unsure, and a real face may go on reacting."}, {"member": "Ni(EtCp)2", "note": "Perhaps lower in rev-vdW-DF2, r²SCAN+rVV10, optB88-vdW and RPBE. The precursor's carbon has no sink in the model's main runs, so any that stays shuts the face, and limits the growth by assumption. A lack of deposition by the precursor alone, or a window's upper end, is therefore no sign that it's stable. In the other limit, if its carbon can also become graphite with no barrier, which may be too easy, the precursor alone first goes on depositing at 400 °C in rev-vdW-DF2. Only bare C atoms and chains become graphite, so any other fragments can jam the face, and delay that by over 100 K."}, {"member": "Ni(Me-amd)2", "note": "Perhaps lower in rev-vdW-DF2, r²SCAN+rVV10, optB88-vdW and RPBE. Any metal from the precursor by itself grows at this compound face's rates, though it would soon cover the face, so such growth may be false. As the precursor lands, a ligand already lets go of much of its hold on the metal, so its binding includes that, and its first barriers aren't those of the whole molecule. Whether a search finds such a form is partly chance, and can make similar precursors' binding differ by over 2 eV. The precursor's carbon has no sink in the model's main runs, so any that stays shuts the face, and limits the growth by assumption. A lack of deposition by the precursor alone, or a window's upper end, is therefore no sign that it's stable. In the other limit, if its carbon can also become graphite with no barrier, which may be too easy, the precursor alone first goes on depositing at 50 °C in rev-vdW-DF2. Only bare C atoms and chains become graphite, so any other fragments can jam the face, and delay that by over 100 K."}, {"member": "Ni(acac)2", "note": "Perhaps lower in rev-vdW-DF2, r²SCAN+rVV10, optB88-vdW and RPBE. As the precursor lands, a ligand already lets go of much of its hold on the metal, so its binding includes that, and its first barriers aren't those of the whole molecule. Whether a search finds such a form is partly chance, and can make similar precursors' binding differ by over 2 eV. The precursor's carbon has no sink in the model's main runs, so any that stays shuts the face, and limits the growth by assumption. A lack of deposition by the precursor alone, or a window's upper end, is therefore no sign that it's stable. In the other limit, if its carbon can also become graphite with no barrier, which may be too easy, the precursor alone still stops up to 650 °C in rev-vdW-DF2. Other residues, or fragments that don't reach bare C, can still shut the face, so that is no sign of stability either. Near or below the simulated amounts of O*, DFT's layers rebuild the face or react, so their saturation is unsure, and a real face may go on reacting."}, {"member": "Ni(dmap)2", "note": "Perhaps lower in optB88-vdW. Any metal from the precursor by itself grows at this compound face's rates, though it would soon cover the face, so such growth may be false. As the precursor lands, a ligand already lets go of much of its hold on the metal, so its binding includes that, and its first barriers aren't those of the whole molecule. Whether a search finds such a form is partly chance, and can make similar precursors' binding differ by over 2 eV. The precursor's carbon has no sink in the model's main runs, so any that stays shuts the face, and limits the growth by assumption. A lack of deposition by the precursor alone, or a window's upper end, is therefore no sign that it's stable. In the other limit, if its carbon can also become graphite with no barrier, which may be too easy, the precursor alone first goes on depositing at 50 °C in rev-vdW-DF2. Only bare C atoms and chains become graphite, so any other fragments can jam the face, and delay that by over 100 K. Near or below the simulated amounts of O*, DFT's layers rebuild the face or react, so their saturation is unsure, and a real face may go on reacting.", "rev-vdW-DF2": 398.0, "r²SCAN+rVV10": 423.0, "RPBE": 423.0}, {"member": "Ni(iPr-amd)2", "note": "None up to 923 K in RPBE. Perhaps lower in rev-vdW-DF2, r²SCAN+rVV10 and optB88-vdW. The precursor's carbon has no sink in the model's main runs, so any that stays shuts the face, and limits the growth by assumption. A lack of deposition by the precursor alone, or a window's upper end, is therefore no sign that it's stable. In the other limit, if its carbon can also become graphite with no barrier, which may be too easy, the precursor alone still stops up to 650 °C in rev-vdW-DF2. Other residues, or fragments that don't reach bare C, can still shut the face, so that is no sign of stability either."}, {"member": "Ni(iPr-dad)2", "note": "None up to 923 K in RPBE. Perhaps lower in rev-vdW-DF2, r²SCAN+rVV10 and optB88-vdW. The precursor's carbon has no sink in the model's main runs, so any that stays shuts the face, and limits the growth by assumption. A lack of deposition by the precursor alone, or a window's upper end, is therefore no sign that it's stable. In the other limit, if its carbon can also become graphite with no barrier, which may be too easy, the precursor alone still stops up to 650 °C in rev-vdW-DF2. Other residues, or fragments that don't reach bare C, can still shut the face, so that is no sign of stability either."}, {"member": "Ni(tmeda)Cl2", "note": "None up to 923 K in RPBE. Perhaps lower in rev-vdW-DF2 and r²SCAN+rVV10. Any metal from the precursor by itself grows at this compound face's rates, though it would soon cover the face, so such growth may be false. As the precursor lands, a ligand already lets go of much of its hold on the metal, so its binding includes that, and its first barriers aren't those of the whole molecule. Whether a search finds such a form is partly chance, and can make similar precursors' binding differ by over 2 eV. The precursor's carbon has no sink in the model's main runs, so any that stays shuts the face, and limits the growth by assumption. A lack of deposition by the precursor alone, or a window's upper end, is therefore no sign that it's stable. In the other limit, if its carbon can also become graphite with no barrier, which may be too easy, the precursor alone first goes on depositing at 350 °C in rev-vdW-DF2. Only bare C atoms and chains become graphite, so any other fragments can jam the face, and delay that by over 100 K. Each functional takes free Ni(tmeda)Cl2 at its own lowest spin, with 0 unpaired electrons in rev-vdW-DF2, but 2 in r²SCAN+rVV10 and 2 in RPBE. On the face they all began from rev-vdW-DF2's spin, so one that favours another may bind it too weakly, by up to several tenths of an eV. Near or below the simulated amounts of C*, DFT's layers rebuild the face or react, so their saturation is unsure, and a real face may go on reacting.", "optB88-vdW": 348.0}, {"member": "NiCp(NO)", "note": "With shared crowding, 448 K. Any metal from the precursor by itself grows at this compound face's rates, though it would soon cover the face, so such growth may be false. As the precursor lands, a ligand already lets go of much of its hold on the metal, so its binding includes that, and its first barriers aren't those of the whole molecule. Whether a search finds such a form is partly chance, and can make similar precursors' binding differ by over 2 eV. The precursor's carbon has no sink in the model's main runs, so any that stays shuts the face, and limits the growth by assumption. A lack of deposition by the precursor alone, or a window's upper end, is therefore no sign that it's stable. In the other limit, if its carbon can also become graphite with no barrier, which may be too easy, the precursor alone still stops up to 650 °C in rev-vdW-DF2. Other residues, or fragments that don't reach bare C, can still shut the face, so that is no sign of stability either. Near or below the simulated amounts of O*, DFT's layers rebuild the face or react, so their saturation is unsure, and a real face may go on reacting.", "rev-vdW-DF2": 698.0, "r²SCAN+rVV10": 498.0, "optB88-vdW": 848.0, "RPBE": 798.0}]}, {"quantity": "the lowest temperature at which the precursor by itself goes on depositing if its carbon can also become graphite with no barrier, in K", "methods_and_checks": ["Our own mean-field simulations of thermal ALD on one face of the film, every 25 °C from 50 to 650 °C, with rate constants from plane-wave DFT: rev-vdW-DF2's structures and vibrations, and each functional's single points. Doses are 10 Pa of the precursor for 2 s and 100 Pa of each co-reactant for 10 s. optB88-vdW is close kin to rev-vdW-DF2, and RPBE has no dispersion, which can give a molecule a false barrier to landing. The model has only the film's own surface and buries free carbon only where a quantity says so, so it can miss the decomposition that ends a real window. It assumes that by-products never return, so that an uphill cycle can run, that a dose of Si or B limits itself, and that just one layer of a compound film can react in a cycle, and mixes freely. It also assumes that H and a co-reactant's own species don't crowd the precursor's, though in DFT's layers they do. Many windows rest on that, so a note gives rev-vdW-DF2's value with shared crowding where it differs. Each cycle has its own list of steps, whose choice can change a carbon-bearing precursor's growth hundreds of times, and decide whether there is any. A full layer can jam, since a step's products need their whole size in it, which can give a false lack of growth. Growth can be very sensitive to those sizes: making one residue 7% smaller cut one cycle's a hundredfold, and giving fragments that differ only in H their own sizes, in place of one, moved some onsets by over 200 K, in several functionals alike. Growth counts as the film's where it's near its composition, the precursor doesn't go on depositing with its residues, and no one foreign solid stays favoured, with over one atom a nm² of its foreign elements on the face, through all the doses (in unlimited growth, the precursor's) of the last cycle, or of most of the last ones where they swing. One usually is after some dose, so a real film may be impure. Growth doesn't count as self-limited where a longer dose of the precursor, or of a co-reactant with Al or Zn, was found to raise the deposit steeply, to several layers. All four functionals put every checked deposition from a halide, a carbonyl or RuO4 too far uphill, by about half of its enthalpy's mean size, so a lack of growth, or etching, may be false even where they agree. This model missed our pass mark against published processes (70% of each outcome right, and temperatures within 50 K, better than guessing their median and 75% in order). So did an earlier version, whose cases guided its changes. It ran at its own doses, on flat faces, and is fitted to no case, but wasn't built blind to any. Growth counted, self-limited or not, at any temperature that the paper tried, unless one foreign solid stayed favoured. The figures are rev-vdW-DF2's. Its new cases are too few for a pass. Of 6 processes that grew the metal, it grew it in 3, but all of those are just old cases with one more dose. In 6 that grew an oxide or a nitride, it grew no metal, but nothing else either. For 7 precursors, its temperatures of decomposition were a mean 219 K from the published ones (42% of the absolute temperature; +162 K with its sign), or 120 K (23%; +40 K) if their carbon can become graphite, against 85 K for guessing their median. Many of the published ones are only upper bounds, and one is disputed. On the old cases, which are no test of the changes, it grew the metal in 19 of the 24 that did (RPBE in 4, and rev-vdW-DF2 in 2 if every adsorbate crowds every other), and wrongly in 3 of the 11 that didn't. It was off by 78 K (16%; +58 K) in 18 lowest reported temperatures of growth, against 47 K for guessing, and by 267 K (50%; +255 K) in 8 of decomposition, or 126 K (24%; +37 K) with graphite, against 86 K. Temperatures outside 50 to 650 °C count as those ends, and without graphite 9 of the 15 precursors didn't decompose below 650 °C. Most of the processes that grew the metal burn the ligands of Ru, Rh or Ir, and none confirms the model's growth from a chloride, or of a silicide or an aluminide. The model also missed our pass mark on published processes for Co, Cu, Ni, Pt, W and four nitrides, with no silicide or aluminide among them. They were listed beforehand, but the model was then changed after runs on closely related cycles, and a few weren't calculated. In rev-vdW-DF2 it grew the metal in 13 of 15 that did (7 if every adsorbate crowds every other, and 4 in RPBE), though two of those were only a Cu precursor's own decomposition. The count stayed at 13 until more of nitrogen's steps were added, which made it 14, but that came after these results had been seen, so the gain is no test. It grew the metal in just 2 of 12 more that had been set aside as poorer tests. It grew a conducting nitride in 2 of 10 that did, and only from 450 °C. Of 28 that gave an oxide, another nitride or nothing, it wrongly grew the conductor in 11 (4 with that crowding), and nothing in 14. With O₂ or O₃ as the only co-reactant, all 12 processes of Co, Cu, Ni and W really gave oxides, but it gave the metal in 7. It was off by a mean 122 K (23% of the absolute temperature; +89 K with its sign) in 11 lowest reported temperatures of growth, most of all on the nitrides, against 79 K for guessing their median. In 11 temperatures of decomposition, many only bounds and none on Cu or Ni, it was off by 264 K (51%; +264 K), or 135 K (26%; +84 K) with graphite, against 66 K. Those figures count as 650 °C the 2 that didn't grow below that, and the 7 that didn't decompose (1 with graphite)."], "members": [{"member": "Ni(CH2CHCH2)2", "note": "With shared crowding, 823 K. Any metal from the precursor by itself grows at this compound face's rates, though it would soon cover the face, so such growth may be false. The precursor's carbon has no sink in the model's main runs, so any that stays shuts the face, and limits the growth by assumption. A lack of deposition by the precursor alone, or a window's upper end, is therefore no sign that it's stable. In the other limit, if its carbon can also become graphite with no barrier, which may be too easy, the precursor alone first goes on depositing at 575 °C in rev-vdW-DF2. Only bare C atoms and chains become graphite, so any other fragments can jam the face, and delay that by over 100 K.", "rev-vdW-DF2": 848.0, "r²SCAN+rVV10": 923.0, "optB88-vdW": 848.0, "RPBE": 873.0}, {"member": "Ni(CH2CHCH2)Cp", "note": "With shared crowding, 773 K. Any metal from the precursor by itself grows at this compound face's rates, though it would soon cover the face, so such growth may be false. As the precursor lands, a ligand already lets go of much of its hold on the metal, so its binding includes that, and its first barriers aren't those of the whole molecule. Whether a search finds such a form is partly chance, and can make similar precursors' binding differ by over 2 eV. The precursor's carbon has no sink in the model's main runs, so any that stays shuts the face, and limits the growth by assumption. A lack of deposition by the precursor alone, or a window's upper end, is therefore no sign that it's stable. In the other limit, if its carbon can also become graphite with no barrier, which may be too easy, the precursor alone first goes on depositing at 450 °C in rev-vdW-DF2. Only bare C atoms and chains become graphite, so any other fragments can jam the face, and delay that by over 100 K. Near or below the simulated amounts of C*, DFT's layers rebuild the face or react, so their saturation is unsure, and a real face may go on reacting.", "rev-vdW-DF2": 723.0, "r²SCAN+rVV10": 723.0, "optB88-vdW": 698.0, "RPBE": 698.0}, {"member": "Ni(CO)4", "note": "Any metal from the precursor by itself grows at this compound face's rates, though it would soon cover the face, so such growth may be false. The precursor's carbon has no sink in the model's main runs, so any that stays shuts the face, and limits the growth by assumption. A lack of deposition by the precursor alone, or a window's upper end, is therefore no sign that it's stable. In the other limit, if its carbon can also become graphite with no barrier, which may be too easy, the precursor alone first goes on depositing at 125 °C in rev-vdW-DF2. Only bare C atoms and chains become graphite, so any other fragments can jam the face, and delay that by over 100 K. Near or below the simulated amounts of O*, DFT's layers rebuild the face or react, so their saturation is unsure, and a real face may go on reacting.", "rev-vdW-DF2": 398.0, "r²SCAN+rVV10": 448.0, "RPBE": 598.0}, {"member": "Ni(EtCp)2", "note": "No temperature can be given in RPBE. With shared crowding, none. The precursor's carbon has no sink in the model's main runs, so any that stays shuts the face, and limits the growth by assumption. A lack of deposition by the precursor alone, or a window's upper end, is therefore no sign that it's stable. In the other limit, if its carbon can also become graphite with no barrier, which may be too easy, the precursor alone first goes on depositing at 400 °C in rev-vdW-DF2. Only bare C atoms and chains become graphite, so any other fragments can jam the face, and delay that by over 100 K.", "rev-vdW-DF2": 673.0, "r²SCAN+rVV10": 723.0, "optB88-vdW": 673.0}, {"member": "Ni(Me-amd)2", "note": "Perhaps lower in rev-vdW-DF2. With shared crowding, 448 K. Any metal from the precursor by itself grows at this compound face's rates, though it would soon cover the face, so such growth may be false. As the precursor lands, a ligand already lets go of much of its hold on the metal, so its binding includes that, and its first barriers aren't those of the whole molecule. Whether a search finds such a form is partly chance, and can make similar precursors' binding differ by over 2 eV. The precursor's carbon has no sink in the model's main runs, so any that stays shuts the face, and limits the growth by assumption. A lack of deposition by the precursor alone, or a window's upper end, is therefore no sign that it's stable. In the other limit, if its carbon can also become graphite with no barrier, which may be too easy, the precursor alone first goes on depositing at 50 °C in rev-vdW-DF2. Only bare C atoms and chains become graphite, so any other fragments can jam the face, and delay that by over 100 K.", "optB88-vdW": 348.0, "RPBE": 348.0}, {"member": "Ni(acac)2", "note": "No temperature can be given in rev-vdW-DF2, r²SCAN+rVV10, optB88-vdW and RPBE. As the precursor lands, a ligand already lets go of much of its hold on the metal, so its binding includes that, and its first barriers aren't those of the whole molecule. Whether a search finds such a form is partly chance, and can make similar precursors' binding differ by over 2 eV. The precursor's carbon has no sink in the model's main runs, so any that stays shuts the face, and limits the growth by assumption. A lack of deposition by the precursor alone, or a window's upper end, is therefore no sign that it's stable. In the other limit, if its carbon can also become graphite with no barrier, which may be too easy, the precursor alone still stops up to 650 °C in rev-vdW-DF2. Other residues, or fragments that don't reach bare C, can still shut the face, so that is no sign of stability either. Near or below the simulated amounts of O*, DFT's layers rebuild the face or react, so their saturation is unsure, and a real face may go on reacting."}, {"member": "Ni(dmap)2", "note": "Perhaps lower in rev-vdW-DF2, r²SCAN+rVV10 and optB88-vdW. Any metal from the precursor by itself grows at this compound face's rates, though it would soon cover the face, so such growth may be false. As the precursor lands, a ligand already lets go of much of its hold on the metal, so its binding includes that, and its first barriers aren't those of the whole molecule. Whether a search finds such a form is partly chance, and can make similar precursors' binding differ by over 2 eV. The precursor's carbon has no sink in the model's main runs, so any that stays shuts the face, and limits the growth by assumption. A lack of deposition by the precursor alone, or a window's upper end, is therefore no sign that it's stable. In the other limit, if its carbon can also become graphite with no barrier, which may be too easy, the precursor alone first goes on depositing at 50 °C in rev-vdW-DF2. Only bare C atoms and chains become graphite, so any other fragments can jam the face, and delay that by over 100 K. Near or below the simulated amounts of O*, DFT's layers rebuild the face or react, so their saturation is unsure, and a real face may go on reacting.", "RPBE": 398.0}, {"member": "Ni(iPr-amd)2", "note": "No temperature can be given in rev-vdW-DF2, r²SCAN+rVV10, optB88-vdW and RPBE. The precursor's carbon has no sink in the model's main runs, so any that stays shuts the face, and limits the growth by assumption. A lack of deposition by the precursor alone, or a window's upper end, is therefore no sign that it's stable. In the other limit, if its carbon can also become graphite with no barrier, which may be too easy, the precursor alone still stops up to 650 °C in rev-vdW-DF2. Other residues, or fragments that don't reach bare C, can still shut the face, so that is no sign of stability either."}, {"member": "Ni(iPr-dad)2", "note": "No temperature can be given in rev-vdW-DF2, r²SCAN+rVV10, optB88-vdW and RPBE. The precursor's carbon has no sink in the model's main runs, so any that stays shuts the face, and limits the growth by assumption. A lack of deposition by the precursor alone, or a window's upper end, is therefore no sign that it's stable. In the other limit, if its carbon can also become graphite with no barrier, which may be too easy, the precursor alone still stops up to 650 °C in rev-vdW-DF2. Other residues, or fragments that don't reach bare C, can still shut the face, so that is no sign of stability either."}, {"member": "Ni(tmeda)Cl2", "note": "With shared crowding, 648 K. Any metal from the precursor by itself grows at this compound face's rates, though it would soon cover the face, so such growth may be false. As the precursor lands, a ligand already lets go of much of its hold on the metal, so its binding includes that, and its first barriers aren't those of the whole molecule. Whether a search finds such a form is partly chance, and can make similar precursors' binding differ by over 2 eV. The precursor's carbon has no sink in the model's main runs, so any that stays shuts the face, and limits the growth by assumption. A lack of deposition by the precursor alone, or a window's upper end, is therefore no sign that it's stable. In the other limit, if its carbon can also become graphite with no barrier, which may be too easy, the precursor alone first goes on depositing at 350 °C in rev-vdW-DF2. Only bare C atoms and chains become graphite, so any other fragments can jam the face, and delay that by over 100 K. Each functional takes free Ni(tmeda)Cl2 at its own lowest spin, with 0 unpaired electrons in rev-vdW-DF2, but 2 in r²SCAN+rVV10 and 2 in RPBE. On the face they all began from rev-vdW-DF2's spin, so one that favours another may bind it too weakly, by up to several tenths of an eV. Near or below the simulated amounts of C*, DFT's layers rebuild the face or react, so their saturation is unsure, and a real face may go on reacting.", "rev-vdW-DF2": 623.0, "r²SCAN+rVV10": 648.0, "optB88-vdW": 623.0, "RPBE": 848.0}, {"member": "NiCp(NO)", "note": "No temperature can be given in rev-vdW-DF2, r²SCAN+rVV10, optB88-vdW and RPBE. Any metal from the precursor by itself grows at this compound face's rates, though it would soon cover the face, so such growth may be false. As the precursor lands, a ligand already lets go of much of its hold on the metal, so its binding includes that, and its first barriers aren't those of the whole molecule. Whether a search finds such a form is partly chance, and can make similar precursors' binding differ by over 2 eV. The precursor's carbon has no sink in the model's main runs, so any that stays shuts the face, and limits the growth by assumption. A lack of deposition by the precursor alone, or a window's upper end, is therefore no sign that it's stable. In the other limit, if its carbon can also become graphite with no barrier, which may be too easy, the precursor alone still stops up to 650 °C in rev-vdW-DF2. Other residues, or fragments that don't reach bare C, can still shut the face, so that is no sign of stability either. Near or below the simulated amounts of O*, DFT's layers rebuild the face or react, so their saturation is unsure, and a real face may go on reacting."}]}, {"quantity": "the width of the film's window of self-limited growth up to 400 °C, in K (25 for each temperature in it)", "methods_and_checks": ["Our own mean-field simulations of thermal ALD on one face of the film, every 25 °C from 50 to 650 °C, with rate constants from plane-wave DFT: rev-vdW-DF2's structures and vibrations, and each functional's single points. Doses are 10 Pa of the precursor for 2 s and 100 Pa of each co-reactant for 10 s. optB88-vdW is close kin to rev-vdW-DF2, and RPBE has no dispersion, which can give a molecule a false barrier to landing. The model has only the film's own surface and buries free carbon only where a quantity says so, so it can miss the decomposition that ends a real window. It assumes that by-products never return, so that an uphill cycle can run, that a dose of Si or B limits itself, and that just one layer of a compound film can react in a cycle, and mixes freely. It also assumes that H and a co-reactant's own species don't crowd the precursor's, though in DFT's layers they do. Many windows rest on that, so a note gives rev-vdW-DF2's value with shared crowding where it differs. Each cycle has its own list of steps, whose choice can change a carbon-bearing precursor's growth hundreds of times, and decide whether there is any. A full layer can jam, since a step's products need their whole size in it, which can give a false lack of growth. Growth can be very sensitive to those sizes: making one residue 7% smaller cut one cycle's a hundredfold, and giving fragments that differ only in H their own sizes, in place of one, moved some onsets by over 200 K, in several functionals alike. Growth counts as the film's where it's near its composition, the precursor doesn't go on depositing with its residues, and no one foreign solid stays favoured, with over one atom a nm² of its foreign elements on the face, through all the doses (in unlimited growth, the precursor's) of the last cycle, or of most of the last ones where they swing. One usually is after some dose, so a real film may be impure. Growth doesn't count as self-limited where a longer dose of the precursor, or of a co-reactant with Al or Zn, was found to raise the deposit steeply, to several layers. All four functionals put every checked deposition from a halide, a carbonyl or RuO4 too far uphill, by about half of its enthalpy's mean size, so a lack of growth, or etching, may be false even where they agree. This model missed our pass mark against published processes (70% of each outcome right, and temperatures within 50 K, better than guessing their median and 75% in order). So did an earlier version, whose cases guided its changes. It ran at its own doses, on flat faces, and is fitted to no case, but wasn't built blind to any. Growth counted, self-limited or not, at any temperature that the paper tried, unless one foreign solid stayed favoured. The figures are rev-vdW-DF2's. Its new cases are too few for a pass. Of 6 processes that grew the metal, it grew it in 3, but all of those are just old cases with one more dose. In 6 that grew an oxide or a nitride, it grew no metal, but nothing else either. For 7 precursors, its temperatures of decomposition were a mean 219 K from the published ones (42% of the absolute temperature; +162 K with its sign), or 120 K (23%; +40 K) if their carbon can become graphite, against 85 K for guessing their median. Many of the published ones are only upper bounds, and one is disputed. On the old cases, which are no test of the changes, it grew the metal in 19 of the 24 that did (RPBE in 4, and rev-vdW-DF2 in 2 if every adsorbate crowds every other), and wrongly in 3 of the 11 that didn't. It was off by 78 K (16%; +58 K) in 18 lowest reported temperatures of growth, against 47 K for guessing, and by 267 K (50%; +255 K) in 8 of decomposition, or 126 K (24%; +37 K) with graphite, against 86 K. Temperatures outside 50 to 650 °C count as those ends, and without graphite 9 of the 15 precursors didn't decompose below 650 °C. Most of the processes that grew the metal burn the ligands of Ru, Rh or Ir, and none confirms the model's growth from a chloride, or of a silicide or an aluminide. The model also missed our pass mark on published processes for Co, Cu, Ni, Pt, W and four nitrides, with no silicide or aluminide among them. They were listed beforehand, but the model was then changed after runs on closely related cycles, and a few weren't calculated. In rev-vdW-DF2 it grew the metal in 13 of 15 that did (7 if every adsorbate crowds every other, and 4 in RPBE), though two of those were only a Cu precursor's own decomposition. The count stayed at 13 until more of nitrogen's steps were added, which made it 14, but that came after these results had been seen, so the gain is no test. It grew the metal in just 2 of 12 more that had been set aside as poorer tests. It grew a conducting nitride in 2 of 10 that did, and only from 450 °C. Of 28 that gave an oxide, another nitride or nothing, it wrongly grew the conductor in 11 (4 with that crowding), and nothing in 14. With O₂ or O₃ as the only co-reactant, all 12 processes of Co, Cu, Ni and W really gave oxides, but it gave the metal in 7. It was off by a mean 122 K (23% of the absolute temperature; +89 K with its sign) in 11 lowest reported temperatures of growth, most of all on the nitrides, against 79 K for guessing their median. In 11 temperatures of decomposition, many only bounds and none on Cu or Ni, it was off by 264 K (51%; +264 K), or 135 K (26%; +84 K) with graphite, against 66 K. Those figures count as 650 °C the 2 that didn't grow below that, and the 7 that didn't decompose (1 with graphite)."], "members": [{"member": "Ni(CH2CHCH2)2", "note": "Any metal from the precursor by itself grows at this compound face's rates, though it would soon cover the face, so such growth may be false. The precursor's carbon has no sink in the model's main runs, so any that stays shuts the face, and limits the growth by assumption. A lack of deposition by the precursor alone, or a window's upper end, is therefore no sign that it's stable. In the other limit, if its carbon can also become graphite with no barrier, which may be too easy, the precursor alone first goes on depositing at 575 °C in rev-vdW-DF2. Only bare C atoms and chains become graphite, so any other fragments can jam the face, and delay that by over 100 K.", "rev-vdW-DF2": 0.0, "r²SCAN+rVV10": 0.0, "optB88-vdW": 0.0, "RPBE": 0.0}, {"member": "Ni(CH2CHCH2)Cp", "note": "Any metal from the precursor by itself grows at this compound face's rates, though it would soon cover the face, so such growth may be false. As the precursor lands, a ligand already lets go of much of its hold on the metal, so its binding includes that, and its first barriers aren't those of the whole molecule. Whether a search finds such a form is partly chance, and can make similar precursors' binding differ by over 2 eV. The precursor's carbon has no sink in the model's main runs, so any that stays shuts the face, and limits the growth by assumption. A lack of deposition by the precursor alone, or a window's upper end, is therefore no sign that it's stable. In the other limit, if its carbon can also become graphite with no barrier, which may be too easy, the precursor alone first goes on depositing at 450 °C in rev-vdW-DF2. Only bare C atoms and chains become graphite, so any other fragments can jam the face, and delay that by over 100 K. At 300 °C in optB88-vdW, where no growth is given, Ni starts to deposit within 200 more cycles, though perhaps not as the pure film. A functional was run so long at one temperature at most, so growth may start late at others too. In rev-vdW-DF2 at 350 to 375 °C a dose converts or removes nearly all of the main solid in the one layer within reach, so with a deeper reach it might go on. Near or below the simulated amounts of C*, DFT's layers rebuild the face or react, so their saturation is unsure, and a real face may go on reacting.", "rev-vdW-DF2": 0.0, "r²SCAN+rVV10": 0.0, "optB88-vdW": 0.0, "RPBE": 0.0}, {"member": "Ni(CO)4", "note": "Any metal from the precursor by itself grows at this compound face's rates, though it would soon cover the face, so such growth may be false. The precursor's carbon has no sink in the model's main runs, so any that stays shuts the face, and limits the growth by assumption. A lack of deposition by the precursor alone, or a window's upper end, is therefore no sign that it's stable. In the other limit, if its carbon can also become graphite with no barrier, which may be too easy, the precursor alone first goes on depositing at 125 °C in rev-vdW-DF2. Only bare C atoms and chains become graphite, so any other fragments can jam the face, and delay that by over 100 K. At 250 to 275 °C in r²SCAN+rVV10; 375 °C in optB88-vdW the cycles don't settle, but swing, and their mean is given. Such swings need the model's uniform layer, and may not be real. Near or below the simulated amounts of O*, DFT's layers rebuild the face or react, so their saturation is unsure, and a real face may go on reacting.", "rev-vdW-DF2": 0.0, "r²SCAN+rVV10": 0.0, "optB88-vdW": 0.0, "RPBE": 0.0}, {"member": "Ni(EtCp)2", "note": "The precursor's carbon has no sink in the model's main runs, so any that stays shuts the face, and limits the growth by assumption. A lack of deposition by the precursor alone, or a window's upper end, is therefore no sign that it's stable. In the other limit, if its carbon can also become graphite with no barrier, which may be too easy, the precursor alone first goes on depositing at 400 °C in rev-vdW-DF2. Only bare C atoms and chains become graphite, so any other fragments can jam the face, and delay that by over 100 K.", "rev-vdW-DF2": 0.0, "r²SCAN+rVV10": 0.0, "optB88-vdW": 0.0, "RPBE": 0.0}, {"member": "Ni(Me-amd)2", "note": "Any metal from the precursor by itself grows at this compound face's rates, though it would soon cover the face, so such growth may be false. As the precursor lands, a ligand already lets go of much of its hold on the metal, so its binding includes that, and its first barriers aren't those of the whole molecule. Whether a search finds such a form is partly chance, and can make similar precursors' binding differ by over 2 eV. The precursor's carbon has no sink in the model's main runs, so any that stays shuts the face, and limits the growth by assumption. A lack of deposition by the precursor alone, or a window's upper end, is therefore no sign that it's stable. In the other limit, if its carbon can also become graphite with no barrier, which may be too easy, the precursor alone first goes on depositing at 50 °C in rev-vdW-DF2. Only bare C atoms and chains become graphite, so any other fragments can jam the face, and delay that by over 100 K. Growth counts as self-limited at 275 to 300 °C in r²SCAN+rVV10, though it's unlimited at a lower temperature. Only thresholds tell the two apart, so it may still rise in step with the dose. In rev-vdW-DF2 at 375 °C a dose converts or removes nearly all of the main solid in the one layer within reach, so with a deeper reach it might go on.", "rev-vdW-DF2": 0.0, "r²SCAN+rVV10": 0.0, "optB88-vdW": 0.0, "RPBE": 0.0}, {"member": "Ni(acac)2", "note": "As the precursor lands, a ligand already lets go of much of its hold on the metal, so its binding includes that, and its first barriers aren't those of the whole molecule. Whether a search finds such a form is partly chance, and can make similar precursors' binding differ by over 2 eV. The precursor's carbon has no sink in the model's main runs, so any that stays shuts the face, and limits the growth by assumption. A lack of deposition by the precursor alone, or a window's upper end, is therefore no sign that it's stable. In the other limit, if its carbon can also become graphite with no barrier, which may be too easy, the precursor alone still stops up to 650 °C in rev-vdW-DF2. Other residues, or fragments that don't reach bare C, can still shut the face, so that is no sign of stability either. At 100 and 375 °C in rev-vdW-DF2; 100 and 375 °C in optB88-vdW the cycles don't settle, but swing, and their mean is given. Such swings need the model's uniform layer, and may not be real. Near or below the simulated amounts of O*, DFT's layers rebuild the face or react, so their saturation is unsure, and a real face may go on reacting.", "rev-vdW-DF2": 0.0, "r²SCAN+rVV10": 0.0, "optB88-vdW": 0.0, "RPBE": 0.0}, {"member": "Ni(dmap)2", "note": "Any metal from the precursor by itself grows at this compound face's rates, though it would soon cover the face, so such growth may be false. As the precursor lands, a ligand already lets go of much of its hold on the metal, so its binding includes that, and its first barriers aren't those of the whole molecule. Whether a search finds such a form is partly chance, and can make similar precursors' binding differ by over 2 eV. The precursor's carbon has no sink in the model's main runs, so any that stays shuts the face, and limits the growth by assumption. A lack of deposition by the precursor alone, or a window's upper end, is therefore no sign that it's stable. In the other limit, if its carbon can also become graphite with no barrier, which may be too easy, the precursor alone first goes on depositing at 50 °C in rev-vdW-DF2. Only bare C atoms and chains become graphite, so any other fragments can jam the face, and delay that by over 100 K. At 200 °C in r²SCAN+rVV10 the cycles don't settle, but swing, and their mean is given. Such swings need the model's uniform layer, and may not be real. Near or below the simulated amounts of O*, DFT's layers rebuild the face or react, so their saturation is unsure, and a real face may go on reacting.", "rev-vdW-DF2": 0.0, "r²SCAN+rVV10": 0.0, "optB88-vdW": 0.0, "RPBE": 0.0}, {"member": "Ni(iPr-amd)2", "note": "The precursor's carbon has no sink in the model's main runs, so any that stays shuts the face, and limits the growth by assumption. A lack of deposition by the precursor alone, or a window's upper end, is therefore no sign that it's stable. In the other limit, if its carbon can also become graphite with no barrier, which may be too easy, the precursor alone still stops up to 650 °C in rev-vdW-DF2. Other residues, or fragments that don't reach bare C, can still shut the face, so that is no sign of stability either.", "rev-vdW-DF2": 0.0, "r²SCAN+rVV10": 0.0, "optB88-vdW": 0.0, "RPBE": 0.0}, {"member": "Ni(iPr-dad)2", "note": "The precursor's carbon has no sink in the model's main runs, so any that stays shuts the face, and limits the growth by assumption. A lack of deposition by the precursor alone, or a window's upper end, is therefore no sign that it's stable. In the other limit, if its carbon can also become graphite with no barrier, which may be too easy, the precursor alone still stops up to 650 °C in rev-vdW-DF2. Other residues, or fragments that don't reach bare C, can still shut the face, so that is no sign of stability either.", "rev-vdW-DF2": 0.0, "r²SCAN+rVV10": 0.0, "optB88-vdW": 0.0, "RPBE": 0.0}, {"member": "Ni(tmeda)Cl2", "note": "Any metal from the precursor by itself grows at this compound face's rates, though it would soon cover the face, so such growth may be false. As the precursor lands, a ligand already lets go of much of its hold on the metal, so its binding includes that, and its first barriers aren't those of the whole molecule. Whether a search finds such a form is partly chance, and can make similar precursors' binding differ by over 2 eV. The precursor's carbon has no sink in the model's main runs, so any that stays shuts the face, and limits the growth by assumption. A lack of deposition by the precursor alone, or a window's upper end, is therefore no sign that it's stable. In the other limit, if its carbon can also become graphite with no barrier, which may be too easy, the precursor alone first goes on depositing at 350 °C in rev-vdW-DF2. Only bare C atoms and chains become graphite, so any other fragments can jam the face, and delay that by over 100 K. Each functional takes free Ni(tmeda)Cl2 at its own lowest spin, with 0 unpaired electrons in rev-vdW-DF2, but 2 in r²SCAN+rVV10 and 2 in RPBE. On the face they all began from rev-vdW-DF2's spin, so one that favours another may bind it too weakly, by up to several tenths of an eV. At 400 °C in rev-vdW-DF2 the cycles don't settle, but swing, and their mean is given. Such swings need the model's uniform layer, and may not be real. In rev-vdW-DF2 at 400 °C a dose converts or removes nearly all of the main solid in the one layer within reach, so with a deeper reach it might go on. Near or below the simulated amounts of C*, DFT's layers rebuild the face or react, so their saturation is unsure, and a real face may go on reacting.", "rev-vdW-DF2": 0.0, "r²SCAN+rVV10": 0.0, "optB88-vdW": 0.0, "RPBE": 0.0}, {"member": "NiCl2", "note": "With shared crowding, 0 K. At 300 °C rev-vdW-DF2 favours solid NiCl2 after NiCl2, by 0.06 eV an atom; and C after Al(CH3)3, by 1.59 eV an atom; and C after H2, by 0.76 eV an atom. The model keeps such atoms on top, for another dose to remove, so a real film may be less pure, or that solid. For this halide the functionals may err downhill. rev-vdW-DF2's enthalpy of NiCl2(g) → Ni(s) + Cl2(g) at 25 °C is 0.29 eV, 63% under CCSD(T)'s 0.78 (which uses the metal's measured sublimation), and optB88-vdW's is near it. So their growth, above all by the precursor alone, may be false or begin too cold. Any metal from the precursor by itself grows at this compound face's rates, though it would soon cover the face, so such growth may be false. In rev-vdW-DF2 NiCl2's dose is over 10,000 times its vapour pressure at 50 to 275 °C, so it would probably just condense there. The model doesn't let it, so any growth there may be false. In rev-vdW-DF2 at 275 to 400 °C a dose converts or removes nearly all of the main solid in the one layer within reach, so with a deeper reach it might go on. Near or below the simulated amounts of C*, DFT's layers rebuild the face or react, so their saturation is unsure, and a real face may go on reacting.", "rev-vdW-DF2": 25.0, "optB88-vdW": 25.0, "RPBE": 0.0}, {"member": "NiCp(NO)", "note": "Any metal from the precursor by itself grows at this compound face's rates, though it would soon cover the face, so such growth may be false. As the precursor lands, a ligand already lets go of much of its hold on the metal, so its binding includes that, and its first barriers aren't those of the whole molecule. Whether a search finds such a form is partly chance, and can make similar precursors' binding differ by over 2 eV. The precursor's carbon has no sink in the model's main runs, so any that stays shuts the face, and limits the growth by assumption. A lack of deposition by the precursor alone, or a window's upper end, is therefore no sign that it's stable. In the other limit, if its carbon can also become graphite with no barrier, which may be too easy, the precursor alone still stops up to 650 °C in rev-vdW-DF2. Other residues, or fragments that don't reach bare C, can still shut the face, so that is no sign of stability either. Near or below the simulated amounts of O*, DFT's layers rebuild the face or react, so their saturation is unsure, and a real face may go on reacting.", "rev-vdW-DF2": 0.0, "r²SCAN+rVV10": 0.0, "optB88-vdW": 0.0, "RPBE": 0.0}]}]}